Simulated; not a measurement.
{"formula": "Ti20Si12C", "space_group": "P2/m", "property": "orbital make-up of the electronic states", "method": {"name": "r²SCAN, with Löwdin's projections of the states", "program": "our DFT code", "known_error": "In our tests on 61 crystals, our DFT code and VASP agreed within 0.05 eV on a centre and 1 point on a share nine times in ten, but another choice of orbitals often changes a share by 10 to 60% of itself, and typically moves a centre by 0.1 eV, or by 0.3 for an early metal's d and 0.7 for a metal's p."}, "notes": ["Our DFT code projects the states on free atoms' orbitals, made orthogonal by Löwdin's method, and our own script averages over energy, so counts and shares are approximate.", "A shell's centre is the mean energy of the middle 80% of its filled states, over all its element's atoms, and its marks are the means around their 10% and 90% points. Its count includes its share of the bonds, so a formally empty shell has one too.", "Energies are from the Fermi level, and states are counted down to −17 eV. A shell may have gaps between its marks, so its centre is a mean and needn't be a level. Weight in a distant band can pull a mark far out, and the centre too.", "Densities of states are of both spins, and are converged to about 5%, except beside narrow peaks and in dips. Those at the Fermi level are averaged over about 0.1 eV, so beside a steep edge they take in its tail.", "The rest of the states lies in shells that aren't named, such as most elements' outer s, or in no orbital, as between the atoms. Most metals' empty p shells aren't projected on, so their neighbours' counts and shares take in part of that weight."], "structure": {"cell": {"a": 5.124, "b": 12.877, "c": 7.44, "beta": 90}, "sites": [["Ti", "2i", 0, 0.3319, 0], ["Ti", "2j", 0.5, 0.3351, 0], ["Ti", "2k", 0, 0.1653, 0.5], ["Ti", "2l", 0.5, 0.1686, 0.5], ["Ti", "2m", 0.2412, 0, 0.7604], ["Ti", "2n", 0.2522, 0.5, 0.2496], ["Ti", "4o", 0.2412, 0.12, 0.121], ["Ti", "4o", 0.251, 0.3758, 0.6231], ["Si", "2m", 0.2583, 0, 0.4008], ["Si", "2n", 0.2444, 0.5, 0.8913], ["Si", "4o", 0.2483, 0.3028, 0.3024], ["Si", "4o", 0.2538, 0.1989, 0.8015], ["C", "1a", 0, 0, 0]], "relaxed_in": "r²SCAN", "starting_structure": "a guess, made by putting other elements into another crystal's structure, and relaxing or resizing it with learned potentials"}, "values": {"filled_shells": {"Ti 3d": {"electrons_per_atom": 3.0, "centre_eV": -1.7, "lower_mark_eV": -5.0, "upper_mark_eV": -0.3}, "Si 3p": {"electrons_per_atom": 3.2, "centre_eV": -3.01, "lower_mark_eV": -5.5, "upper_mark_eV": -1.4}, "C 2p": {"electrons_per_atom": 3.4, "centre_eV": -3.26, "lower_mark_eV": -4.9, "upper_mark_eV": -1.8}}, "states_at_the_fermi_level_per_eV_per_atom": 0.54, "mean_states_per_eV_per_atom_in_ranges_from_the_fermi_level": {"−1.5 to 0 eV": 0.76, "−0.3 to 0 eV": 0.64, "0 to 0.3 eV": 0.57, "0 to 1.5 eV": 0.67}, "shares_at_the_fermi_level_percent": {"Ti 3d": 89, "Si 3p": 4, "the rest": 6}, "states_at_the_fermi_level_per_eV_per_atom_of_its_element": {"Ti 3d": 0.79, "Si 3p": 0.066, "C 2p": 0.067}}, "ground_state": {"method": "r²SCAN", "program": "our DFT code", "energy_above_hull_meV_per_atom": 1, "magnetic_order": "none"}, "notes_on_the_results": {"notes": ["Within 1.5 eV of the Fermi level the density of states, per eV and atom and averaged over about 0.1 eV, is highest (1.14) at the lower end of that range. Within 1.5 eV of the Fermi level it is lowest (0.43) at +0.90 eV."]}, "run_times": {"this_property": ["Our DFT code, r²SCAN single point with density of states (33 atoms, 105 k-points, 585-point k-mesh for the density of states): 3.7 min on 16 vCPUs (Intel Xeon)."]}}